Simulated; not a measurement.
{"material": "P-3m1 SnS₂(0001) on P2₁2₁2₁ BaGeO₃(001)", "family": "junctions of semiconductors and insulators", "design": {"substrate": "BaGeO3", "film": "SnS2", "fit": 1}, "method": "One abrupt interface between two stoichiometric slabs in vacuum, at 0 K, with the film strained to the substrate. Indices are on the axes of each space group's standard setting. Each crystal was relaxed beforehand in r²SCAN+rVV10 in VASP. The learned potential PET-MAD ranked its faces and endings, and with D3 chose the arrangement, and but for magnetic metals and some other magnets set the film's thinning and inner displacements and each slab's far face, which DFT holds as they are. r²SCAN+rVV10 in our DFT code (PAW, 480 eV, dipole correction) relaxed up to 6 Å on each side of the interface, and the same atoms of each slab alone, for up to three pairs of endings. The values are those of the pair with the highest work of separation less the cost of its two cuts, which is the potential's less what the bare slabs gain in DFT. Band edges are those of the unstrained bulk crystals in HSE06, plus any spin–orbit shift from r²SCAN in VASP, lined up by the atoms' potentials in each slab's middle, and followed to the interface along any field there.", "check_against_measurements": {"summary": "The valence offsets were compared with published measurements on 103 pairs, whatever face was measured, and the conduction offsets on 40, many of them derived from measured gaps. They were 0.91 and 0.93 eV off (root mean square). Half of the valence offsets were within 0.38 eV, but 19 missed by over 1 eV, and the worst by 3.9 eV. Sorted afterwards, those with a face that is said to be made neutral by a partly filled plane, or with a warning of a field, did no better than predicting no change, and those with a gap of over 6 eV were about 1.2 eV off. The work and the dipole are unchecked. About a fifth of the library was added after this comparison: most of its magnets, ordered alloys and semimetals, every crystal of over 24 atoms, and those with Pr, Nd or a noble gas.", "properties": {"valence offset": {"bar": "missed, with a mean error in a change of 0.92 eV, against a bar of 0.35 and 1.76 for predicting no change", "least_change_taken_as_resolved": "0.95 eV"}, "conduction offset": {"bar": "missed, with a mean error in a change of 0.70 eV, against a bar of 0.35 and 1.42 for predicting no change", "least_change_taken_as_resolved": "0.95 eV"}}}, "warnings": ["Nothing tests how far the two crystals would react in time, or whether this interface could be grown. Other faces, endings or oxygen contents can give very different values."], "substrate": {"formula": "BaGeO3", "space_group": "P2_12_12_1", "lattice_lengths_A": [4.594, 5.7, 12.793], "face": "(001)", "cells_in_the_ending": 1, "outer_planes_before_relaxing": "O, Ba at 0.5 Å, GeO at 1.2 Å, O at 1.6 Å", "on_the_relaxed_bare_face": "each element's outermost atom lies at a depth of 0.0 Å for O, 0.4 Å for Ba and 1.1 Å for Ge", "hse06_gap_eV": 5.51, "r2scan_rvv10_gap_without_spin_orbit_coupling_eV": 4.32, "spin_orbit_coupling_included": true, "bare_ionisation_energy_eV": 6.62, "bare_electron_affinity_eV": 1.11}, "film": {"formula": "SnS2", "space_group": "P-3m1", "lattice_lengths_A": [3.664, 3.664, 5.928], "face": "(0001)", "cells_in_the_ending": 1, "outer_planes_before_relaxing": "S, Sn at 1.5 Å, S at 2.9 Å", "on_the_relaxed_bare_face": "each element's outermost atom lies at a depth of 0.0 Å for S and 1.5 Å for Sn", "note": "The lattice lengths are the unstrained crystal's, and the bare levels the strained film's.", "hse06_gap_eV": 2.28, "r2scan_rvv10_gap_without_spin_orbit_coupling_eV": 1.69, "spin_orbit_coupling_included": true, "bare_ionisation_energy_eV": 7.32, "bare_electron_affinity_eV": 5.03}, "fit": "9 cells of SnS₂(0001) on 4 of BaGeO₃(001), with [1-210] along [210], in 104.7 Å² and 228 atoms; the film is strained by +3.7% and −3.5% in the plane and +0.0% along its normal", "values": {"valence_offset_eV": -0.36, "conduction_offset_eV": -3.58, "work_of_separation_J_per_m2": 0.28, "shortest_distance_across_A": 3.01, "interface_dipole_eV": 0.34, "alignment": "staggered (type II), with the lower conduction edge in SnS₂ and the higher valence edge in BaGeO₃"}, "standard_errors": {}, "definitions": {"valence_offset_eV": "The film's valence edge less the substrate's.", "conduction_offset_eV": "The film's conduction edge less the substrate's.", "work_of_separation_J_per_m2": "The energy to part the interface into two relaxed slabs, with the film still strained.", "shortest_distance_across_A": "The shortest distance between an atom of the substrate and one of the film.", "interface_dipole_eV": "How far joining raises the film's levels against the substrate's, from where a common vacuum level puts them."}, "search": ["the learned potential PET-MAD, with D3's dispersion, relaxed 32 placings, and has a work of separation of 0.37 J/m² for this one", "BaGeO₃ ends, before relaxing and in one cell of its face, in O, Ba at 0.5 Å, GeO at 1.2 Å, O at 1.6 Å", "SnS₂ ends, before relaxing and in one cell of its face, in S, Sn at 1.5 Å, S at 2.9 Å"], "other_endings": [], "bonding": "shortest distance across 3.01 Å (S–O, the film's atom first); contacts within 1.17 times their covalent radii and 0.7 Å of both atoms' shortest: S–Ba 4.8 per nm² at 3.34–3.67 Å", "structure": {"cell_A": [[9.187, 5.7, 0.0], [-9.187, 5.7, 0.0], [0.0, 0.0, 53.76]], "symbols": "O Ba O Ge O O Ge O Ba O O Ba O Ge O O Ge O Ba O O Ba O Ge O O Ge O Ba O O Ba O Ge O O Ge O Ba O O Ba O Ge O O Ge O Ba O O Ba O Ge O O Ge O Ba O O Ba O Ge O O Ge O Ba O O Ba O Ge O O Ge O Ba O O Ba O Ge O O Ge O Ba O O Ba O Ge O O Ge O Ba O O Ba O Ge O O Ge O Ba O O Ba O Ge O O Ge O Ba O S Sn S S Sn S S Sn S S Sn S S Sn S S Sn S S Sn S S Sn S S Sn S S Sn S S Sn S S Sn S S Sn S S Sn S S Sn S S Sn S S Sn S S Sn S S Sn S S Sn S S Sn S S Sn S S Sn S S Sn S S Sn S S Sn S S Sn S S Sn S S Sn S S Sn S S Sn S S Sn S S Sn S S Sn S S Sn S S Sn S", "substrate_atoms": 120, "positions_from_the_learned_potential_A": [[5.67, 5.24, 6.62], [-1.29, 6.71, 7.02], [-3.52, 8.0, 7.55], [5.38, 3.98, 7.73], [-1.01, 9.71, 8.07], [5.88, 4.43, 9.43], [-1.53, 10.26, 9.7], [-1.24, 6.27, 9.78], [-3.6, 7.5, 10.51], [-1.19, 9.2, 11.0], [-3.42, 6.34, 12.88], [-1.04, 10.37, 13.36], [-3.4, 9.15, 14.01], [-3.11, 7.45, 14.16], [-1.32, 7.35, 14.48], [-3.62, 6.9, 15.8], [-0.81, 6.8, 16.12], [8.09, 5.1, 16.27], [5.85, 3.88, 16.92], [-1.13, 7.91, 17.4], [5.69, 5.06, 19.23], [-1.31, 6.75, 19.79], [-3.56, 7.99, 20.44], [5.34, 4.0, 20.54], [-1.04, 9.83, 20.81], [5.86, 4.56, 22.16], [-1.54, 10.26, 22.52], [-1.21, 6.25, 22.63], [-3.6, 7.49, 23.24], [-1.26, 8.97, 23.6], [1.08, 5.24, 6.62], [-5.88, 6.71, 7.02], [1.07, 2.3, 7.55], [0.78, 3.98, 7.73], [3.58, 4.01, 8.07], [1.28, 4.43, 9.43], [3.06, 4.56, 9.7], [-5.83, 6.27, 9.78], [1.0, 1.8, 10.51], [3.4, 3.5, 11.0], [-8.02, 6.34, 12.88], [3.55, 4.67, 13.36], [1.2, 3.45, 14.01], [1.49, 1.75, 14.16], [-5.92, 7.35, 14.48], [0.98, 1.2, 15.8], [-5.4, 6.8, 16.12], [3.49, 5.1, 16.27], [1.26, 3.88, 16.92], [3.47, 2.21, 17.4], [1.1, 5.04, 19.25], [-5.92, 6.75, 19.79], [1.04, 2.27, 20.45], [0.76, 3.97, 20.56], [3.56, 4.14, 20.8], [1.27, 4.52, 22.18], [3.07, 4.56, 22.52], [-5.85, 6.26, 22.62], [1.0, 1.82, 23.35], [3.39, 3.28, 23.59], [-8.11, 5.24, 6.62], [3.3, 6.71, 7.02], [1.07, 8.0, 7.55], [0.78, 9.69, 7.73], [-5.61, 4.01, 8.07], [1.28, 10.13, 9.43], [-6.13, 4.56, 9.7], [3.35, 6.27, 9.78], [1.0, 7.5, 10.51], [3.4, 9.2, 11.0], [1.17, 6.34, 12.88], [-5.63, 4.67, 13.36], [1.2, 9.15, 14.01], [1.49, 7.45, 14.16], [3.27, 7.35, 14.48], [0.98, 6.9, 15.8], [3.78, 6.8, 16.12], [-5.69, 5.1, 16.27], [1.26, 9.58, 16.92], [3.47, 7.91, 17.4], [-8.1, 5.04, 19.25], [3.27, 6.77, 19.81], [1.02, 7.97, 20.45], [0.73, 9.67, 20.55], [-5.63, 4.09, 20.8], [1.26, 10.2, 22.19], [-6.14, 4.56, 22.49], [3.35, 6.25, 22.72], [0.98, 7.52, 23.36], [3.39, 9.04, 23.63], [-3.52, 5.24, 6.62], [-1.29, 1.01, 7.02], [-3.52, 2.3, 7.55], [-3.81, 3.98, 7.73], [-1.01, 4.01, 8.07], [-3.31, 4.43, 9.43], [-1.53, 4.56, 9.7], [7.95, 6.27, 9.78], [5.59, 7.5, 10.51], [-1.19, 3.5, 11.0], [5.76, 6.34, 12.88], [-1.04, 4.67, 13.36], [-3.4, 3.45, 14.01], [6.08, 7.45, 14.16], [-1.32, 1.65, 14.48], [5.57, 6.9, 15.8], [-0.81, 1.1, 16.12], [-1.1, 5.1, 16.27], [-3.34, 3.88, 16.92], [-1.13, 2.21, 17.4], [-3.51, 5.04, 19.23], [-1.31, 1.06, 19.81], [-3.55, 2.28, 20.47], [-3.85, 3.98, 20.55], [-1.03, 4.1, 20.8], [-3.32, 4.57, 22.16], [-1.53, 4.57, 22.49], [7.97, 6.24, 22.72], [5.58, 7.54, 23.32], [-1.24, 3.33, 23.61], [3.8, 6.25, 47.14], [4.81, 8.15, 45.68], [2.77, 8.15, 44.21], [3.71, 6.24, 41.22], [4.73, 8.14, 39.76], [2.68, 8.14, 38.29], [3.71, 6.24, 35.29], [4.73, 8.14, 33.83], [2.68, 8.14, 32.36], [3.65, 6.26, 29.42], [4.64, 8.15, 27.93], [2.57, 8.12, 26.49], [0.74, 8.15, 47.14], [1.75, 10.05, 45.68], [-0.3, 10.05, 44.21], [0.65, 8.14, 41.22], [1.66, 10.04, 39.76], [-0.38, 10.04, 38.29], [0.65, 8.14, 35.29], [1.66, 10.04, 33.83], [-0.38, 10.04, 32.36], [0.54, 8.15, 29.4], [1.56, 10.05, 27.95], [-0.45, 10.07, 26.44], [6.86, 4.35, 47.14], [7.88, 6.25, 45.68], [5.83, 6.25, 44.21], [6.77, 4.34, 41.22], [7.79, 6.24, 39.76], [5.74, 6.24, 38.29], [6.77, 4.34, 35.29], [7.79, 6.24, 33.83], [5.74, 6.24, 32.36], [6.68, 4.34, 29.37], [7.72, 6.24, 27.95], [5.66, 6.24, 26.47], [0.74, 4.35, 47.14], [1.75, 6.25, 45.68], [-0.3, 6.25, 44.21], [0.65, 4.34, 41.22], [1.66, 6.24, 39.76], [-0.38, 6.24, 38.29], [0.65, 4.34, 35.29], [1.66, 6.24, 33.83], [-0.38, 6.24, 32.36], [0.52, 4.35, 29.39], [1.57, 6.25, 27.98], [-0.45, 6.27, 26.42], [-2.33, 6.25, 47.14], [-1.31, 8.15, 45.68], [-3.36, 8.15, 44.21], [-2.42, 6.24, 41.22], [-1.4, 8.14, 39.76], [-3.45, 8.14, 38.29], [-2.42, 6.24, 35.29], [-1.4, 8.14, 33.83], [-3.45, 8.14, 32.36], [-2.49, 6.24, 29.34], [-1.47, 8.16, 27.9], [-3.56, 8.16, 26.48], [3.8, 2.45, 47.14], [4.81, 4.35, 45.68], [2.77, 4.35, 44.21], [3.71, 2.44, 41.22], [4.73, 4.34, 39.76], [2.68, 4.34, 38.29], [3.71, 2.44, 35.29], [4.73, 4.34, 33.83], [2.68, 4.34, 32.36], [3.63, 2.44, 29.4], [4.6, 4.36, 27.96], [2.57, 4.38, 26.49], [-2.33, 2.45, 47.14], [-1.31, 4.35, 45.68], [-3.36, 4.35, 44.21], [-2.42, 2.44, 41.22], [-1.4, 4.34, 39.76], [-3.45, 4.34, 38.29], [-2.42, 2.44, 35.29], [-1.4, 4.34, 33.83], [-3.45, 4.34, 32.36], [-2.49, 2.46, 29.35], [-1.49, 4.35, 27.87], [-3.54, 4.34, 26.41], [-5.39, 4.35, 47.14], [-4.37, 6.25, 45.68], [-6.42, 6.25, 44.21], [-5.48, 4.34, 41.22], [-4.46, 6.24, 39.76], [-6.51, 6.24, 38.29], [-5.48, 4.34, 35.29], [-4.46, 6.24, 33.83], [-6.51, 6.24, 32.36], [-5.56, 4.35, 29.37], [-4.55, 6.24, 27.92], [-6.61, 6.26, 26.46], [0.74, 0.55, 47.14], [1.75, 2.45, 45.68], [-0.3, 2.45, 44.21], [0.65, 0.54, 41.22], [1.66, 2.44, 39.76], [-0.38, 2.44, 38.29], [0.65, 0.54, 35.29], [1.66, 2.44, 33.83], [-0.38, 2.44, 32.36], [0.57, 0.55, 29.42], [1.57, 2.45, 27.97], [-0.45, 2.42, 26.46]], "relaxed_positions_A": [[5.67, 5.24, 6.62], [-1.29, 6.71, 7.02], [-3.52, 8.0, 7.55], [5.38, 3.98, 7.73], [-1.01, 9.71, 8.07], [5.88, 4.43, 9.43], [-1.53, 10.26, 9.7], [-1.24, 6.27, 9.78], [-3.6, 7.5, 10.51], [-1.19, 9.2, 11.0], [-3.42, 6.34, 12.88], [-1.04, 10.37, 13.36], [-3.4, 9.15, 14.01], [-3.11, 7.45, 14.16], [-1.32, 7.35, 14.48], [-3.62, 6.9, 15.8], [-0.81, 6.8, 16.12], [8.09, 5.1, 16.27], [5.85, 3.88, 16.92], [-1.13, 7.91, 17.4], [5.68, 5.08, 19.26], [-1.31, 6.73, 19.76], [-3.55, 7.99, 20.44], [5.34, 3.99, 20.55], [-1.04, 9.81, 20.86], [5.85, 4.54, 22.19], [-1.55, 10.26, 22.55], [-1.22, 6.27, 22.64], [-3.6, 7.48, 23.18], [-1.27, 9.01, 23.68], [1.08, 5.24, 6.62], [-5.88, 6.71, 7.02], [1.07, 2.3, 7.55], [0.78, 3.98, 7.73], [3.58, 4.01, 8.07], [1.28, 4.43, 9.43], [3.06, 4.56, 9.7], [-5.83, 6.27, 9.78], [1.0, 1.8, 10.51], [3.4, 3.5, 11.0], [-8.02, 6.34, 12.88], [3.55, 4.67, 13.36], [1.2, 3.45, 14.01], [1.49, 1.75, 14.16], [-5.92, 7.35, 14.48], [0.98, 1.2, 15.8], [-5.4, 6.8, 16.12], [3.49, 5.1, 16.27], [1.26, 3.88, 16.92], [3.47, 2.21, 17.4], [1.09, 5.05, 19.28], [-5.91, 6.73, 19.75], [1.06, 2.26, 20.48], [0.76, 3.97, 20.57], [3.57, 4.13, 20.84], [1.28, 4.51, 22.21], [3.08, 4.56, 22.54], [-5.85, 6.27, 22.62], [1.01, 1.81, 23.26], [3.39, 3.31, 23.66], [-8.11, 5.24, 6.62], [3.3, 6.71, 7.02], [1.07, 8.0, 7.55], [0.78, 9.69, 7.73], [-5.61, 4.01, 8.07], [1.28, 10.13, 9.43], [-6.13, 4.56, 9.7], [3.35, 6.27, 9.78], [1.0, 7.5, 10.51], [3.4, 9.2, 11.0], [1.17, 6.34, 12.88], [-5.63, 4.67, 13.36], [1.2, 9.15, 14.01], [1.49, 7.45, 14.16], [3.27, 7.35, 14.48], [0.98, 6.9, 15.8], [3.78, 6.8, 16.12], [-5.69, 5.1, 16.27], [1.26, 9.58, 16.92], [3.47, 7.91, 17.4], [-8.11, 5.04, 19.28], [3.28, 6.75, 19.77], [1.03, 7.96, 20.48], [0.74, 9.66, 20.58], [-5.63, 4.07, 20.84], [1.27, 10.19, 22.21], [-6.13, 4.57, 22.52], [3.35, 6.25, 22.74], [0.99, 7.51, 23.27], [3.39, 9.08, 23.7], [-3.52, 5.24, 6.62], [-1.29, 1.01, 7.02], [-3.52, 2.3, 7.55], [-3.81, 3.98, 7.73], [-1.01, 4.01, 8.07], [-3.31, 4.43, 9.43], [-1.53, 4.56, 9.7], [7.95, 6.27, 9.78], [5.59, 7.5, 10.51], [-1.19, 3.5, 11.0], [5.76, 6.34, 12.88], [-1.04, 4.67, 13.36], [-3.4, 3.45, 14.01], [6.08, 7.45, 14.16], [-1.32, 1.65, 14.48], [5.57, 6.9, 15.8], [-0.81, 1.1, 16.12], [-1.1, 5.1, 16.27], [-3.34, 3.88, 16.92], [-1.13, 2.21, 17.4], [-3.51, 5.05, 19.27], [-1.31, 1.04, 19.77], [-3.54, 2.27, 20.48], [-3.85, 3.97, 20.56], [-1.02, 4.08, 20.84], [-3.32, 4.54, 22.18], [-1.52, 4.58, 22.52], [7.95, 6.25, 22.75], [5.59, 7.54, 23.25], [-1.24, 3.37, 23.69], [3.76, 6.26, 47.17], [4.78, 8.16, 45.7], [2.73, 8.16, 44.24], [3.67, 6.25, 41.25], [4.69, 8.15, 39.78], [2.64, 8.15, 38.32], [3.67, 6.25, 35.32], [4.69, 8.15, 33.85], [2.64, 8.15, 32.39], [3.65, 6.26, 29.4], [4.64, 8.15, 27.9], [2.56, 8.11, 26.47], [0.7, 8.16, 47.17], [1.72, 10.06, 45.7], [-0.33, 10.06, 44.24], [0.61, 8.15, 41.25], [1.63, 10.05, 39.78], [-0.42, 10.05, 38.32], [0.61, 8.15, 35.32], [1.63, 10.05, 33.85], [-0.42, 10.05, 32.39], [0.53, 8.15, 29.39], [1.56, 10.05, 27.92], [-0.44, 10.07, 26.42], [6.83, 4.36, 47.17], [7.84, 6.26, 45.7], [5.79, 6.26, 44.24], [6.74, 4.35, 41.25], [7.75, 6.25, 39.78], [5.71, 6.25, 38.32], [6.74, 4.35, 35.32], [7.75, 6.25, 33.85], [5.71, 6.25, 32.39], [6.69, 4.34, 29.34], [7.73, 6.24, 27.91], [5.66, 6.24, 26.44], [0.7, 4.36, 47.17], [1.72, 6.26, 45.7], [-0.33, 6.26, 44.24], [0.61, 4.35, 41.25], [1.63, 6.25, 39.78], [-0.42, 6.25, 38.32], [0.61, 4.35, 35.32], [1.63, 6.25, 33.85], [-0.42, 6.25, 32.39], [0.51, 4.35, 29.37], [1.57, 6.25, 27.95], [-0.46, 6.27, 26.4], [-2.36, 6.26, 47.17], [-1.35, 8.16, 45.7], [-3.39, 8.16, 44.24], [-2.45, 6.25, 41.25], [-1.43, 8.15, 39.78], [-3.48, 8.15, 38.32], [-2.45, 6.25, 35.32], [-1.43, 8.15, 33.85], [-3.48, 8.15, 32.39], [-2.49, 6.25, 29.32], [-1.47, 8.16, 27.86], [-3.56, 8.16, 26.45], [3.76, 2.46, 47.17], [4.78, 4.36, 45.7], [2.73, 4.36, 44.24], [3.67, 2.45, 41.25], [4.69, 4.35, 39.78], [2.64, 4.35, 38.32], [3.67, 2.45, 35.32], [4.69, 4.35, 33.85], [2.64, 4.35, 32.39], [3.63, 2.45, 29.38], [4.61, 4.36, 27.92], [2.56, 4.38, 26.47], [-2.36, 2.46, 47.17], [-1.35, 4.36, 45.7], [-3.39, 4.36, 44.24], [-2.45, 2.45, 41.25], [-1.43, 4.35, 39.78], [-3.48, 4.35, 38.32], [-2.45, 2.45, 35.32], [-1.43, 4.35, 33.85], [-3.48, 4.35, 32.39], [-2.49, 2.46, 29.33], [-1.49, 4.35, 27.83], [-3.55, 4.35, 26.39], [-5.42, 4.36, 47.17], [-4.41, 6.26, 45.7], [-6.46, 6.26, 44.24], [-5.51, 4.35, 41.25], [-4.5, 6.25, 39.78], [-6.54, 6.25, 38.32], [-5.51, 4.35, 35.32], [-4.5, 6.25, 33.85], [-6.54, 6.25, 32.39], [-5.56, 4.35, 29.36], [-4.55, 6.24, 27.89], [-6.61, 6.26, 26.44], [0.7, 0.56, 47.17], [1.72, 2.46, 45.7], [-0.33, 2.46, 44.24], [0.61, 0.55, 41.25], [1.63, 2.45, 39.78], [-0.42, 2.45, 38.32], [0.61, 0.55, 35.32], [1.63, 2.45, 33.85], [-0.42, 2.45, 32.39], [0.57, 0.55, 29.41], [1.57, 2.45, 27.95], [-0.44, 2.42, 26.44]], "largest_force_eV_per_A": 0.018}, "run_times": ["structure search with the learned potential PET-MAD and D3 (228 atoms): 517 s on 16 vCPUs (AMD EPYC).", "r²SCAN+rVV10 potentials and edges of a bulk crystal in our DFT code, 2 runs (3 to 20 atoms): 4 to 19 s each on 16 vCPUs (AMD EPYC).", "HSE06 band edges of a bulk crystal in our DFT code (20 atoms): 12 s on 60 vCPUs (AMD EPYC).", "HSE06 band edges of a bulk crystal in our DFT code (3 atoms): 7 s on 16 vCPUs (Intel Xeon).", "r²SCAN+rVV10 relaxation of a slab in our DFT code, 3 runs (108 to 228 atoms): 41 to 939 s each on 16 vCPUs (AMD EPYC).", "r²SCAN+rVV10 single point of a slab in our DFT code, 3 runs (108 to 228 atoms): 37 to 216 s each on 16 vCPUs (AMD EPYC, Intel Xeon)."]}